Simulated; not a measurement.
{"formula": "SrTe2", "space_group": "C2/c", "property": "Bader charges", "method": {"name": "r²SCAN+rVV10, with Bader's analysis of the density", "program": "our DFT code", "known_error": "In our tests on over 100 crystals, our DFT code's and VASP's mean charges of an element differed by 0.01 e in the median, and by about 0.3 e at most, in perchlorates, where our DFT code's match a calculation with all the electrons."}, "notes": ["A Bader charge is not an oxidation state: in a salt it's usually smaller, and in an alloy it also counts how the atoms share the space.", "Our own script averages the atoms' charges, and gives any maximum of the density on a bond between two like atoms of a non-metal or metalloid to those atoms.", "The values leave out spin–orbit coupling."], "caution": "The crystal's structure or ground state is in some doubt; see the notes after the results.", "values": {"mean_charges_e": {"Sr": 1.49, "Te": -0.74}, "mean_basin_volumes_Å3": {"Sr": 20.7, "Te": 43.8}}, "structure": {"cell": {"a": 10.645, "b": 5.048, "c": 9.341, "beta": 120.32}, "sites": [["Sr", "4e", 0, 0.1171, 0.25], ["Te", "8f", 0.1528, 0.387, 0.0374]], "relaxed_in": "r²SCAN+rVV10", "starting_structure": "a guess, made by putting other elements into a known structure and scaling its cell"}, "ground_state": {"method": "r²SCAN+rVV10", "program": "our DFT code", "energy_above_hull_meV_per_atom": 69, "magnetic_order": "none"}, "notes_on_the_results": {"notes": ["The remaining notes are on the crystal's structure and ground state.", "Another structure of this formula, one built by analogy with a form of BaTe₂, in space group I4/mcm, lies 57 meV per atom below the crystal.", "In r²SCAN+rVV10, a gap as narrow as this crystal's is often half the real one, or less."]}, "run_times": {"this_property": ["Our DFT code, r²SCAN+rVV10 single point with Bader charges (6 atoms, 192 k-points): 29 s on 4 vCPUs (Intel Xeon)."]}}